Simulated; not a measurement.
{"formula": "Ta2PdSe7", "space_group": "C2/m", "property": "plasma frequency and Fermi velocity", "method": {"name": "r²SCAN+rVV10", "program": "The DFT code and BoltzTraP2 26.3.1", "known_error": "In our tests on 28 metals, its plasma frequencies missed the measured ones by 13% in the median and were mostly too high, most of all in the magnets Fe and FeSn, at 1.7 and 2.6 times the measured."}, "notes": ["BoltzTraP2 interpolated the bands from 421 irreducible k-points. The sums over the Fermi surface are at 300 K, without spin–orbit coupling. The plasma frequency is Drude's, unscreened. All electrons are taken to have one mean free path λ, which isn't calculated. Correlations that make electrons heavier are left out."], "caution": "Some of these results are doubtful; see the notes after them.", "structure": {"cell": {"a": 14.107, "b": 3.54, "c": 18.972, "beta": 109.07}, "sites": [["Pd", "4i", 0.1888, 0, 0.2118], ["Ta", "4i", 0.2702, 0, 0.9087], ["Ta", "4i", 0.3476, 0, 0.6003], ["Se", "4i", 0.0248, 0, 0.419], ["Se", "4i", 0.0677, 0, 0.2965], ["Se", "4i", 0.1412, 0, 0.9895], ["Se", "4i", 0.2349, 0, 0.6938], ["Se", "4i", 0.2991, 0, 0.4481], ["Se", "4i", 0.3481, 0, 0.1694], ["Se", "4i", 0.422, 0, 0.8705]], "relaxed_in": "r²SCAN+rVV10", "starting_structure": "a guess, made by putting other elements into another crystal's structure, and relaxing or resizing it with learned potentials"}, "values": {"plasma_frequency_eV": 0.79, "rms_fermi_velocity_1e5_m_per_s": 2.22, "resistivity_times_mean_free_path_1e-16_ohm_m2": 192, "lowest_plasma_frequency_eV": 0.44, "highest_plasma_frequency_eV": 1.04, "resistivity_times_mean_free_path_along_best_axis_1e-16_ohm_m2": 114, "resistivity_times_mean_free_path_along_worst_axis_1e-16_ohm_m2": 570}, "ground_state": {"method": "r²SCAN+rVV10", "program": "dft", "energy_above_hull_meV_per_atom": 9, "magnetic_order": "none"}, "notes_on_the_results": {"notes": ["The plasma frequency is 1.04 eV along b, 0.76 at 16° from a and 0.44 at 16° from the normal to the ab plane, with a root mean square of 0.79. On their own k-mesh, these sums have 0.11 states per eV and atom at the Fermi level.", "The resistivity times λ is 114 × 10⁻¹⁶ Ω m² along b, 196 at 10° from a and 570 at 10° from the normal to the ab plane, with a harmonic mean of 192.", "In this method it has few carriers, whose number rests on a slight overlap of the bands, so these figures are only rough."]}, "run_times": {"this_property": ["r²SCAN+rVV10 single point with band energies, 5 runs (20 atoms, 144 k-points): from 18 s (bands at 62 k-points) to 2.2 min (bands at 320 k-points) on 16 vCPUs, summing to 6.0 min.", "BoltzTraP2, band interpolation and Boltzmann transport, 3 runs (20 atoms, 7 bands): from 2 s (62 irreducible k-points) to 3 s (421 irreducible k-points) on 4 vCPUs (Intel Xeon), summing to 7 s.", "Together these used 97 vCPU-minutes."]}}